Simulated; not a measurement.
{"formula": "P15H", "space_group": "P-1", "property": "band gap", "method": {"name": "HSE06, without phonons or spin–orbit coupling, but for the values that name the coupling", "program": "dft", "known_error": "In our tests on 150 semiconductors to which it gave 1 to 4 eV, HSE06 missed the measured gap by 0.3 eV on average, and was up to about 1 eV too narrow in ionic ones."}, "notes": ["HSE06's band edges were sought on its k-mesh, at points where the ground state's bands lie at or near their edges, and where its own levels pointed to a narrower gap. So a place that symmetry doesn't fix is usually taken from those bands, and is only rough.", "Coordinates of k are in the reciprocal axes of the conventional cell."], "values": {"band_gap_eV": 2.12, "gap_type": "indirect", "valence_top_at": "near k = (0.08, 0.19, −0.07)", "conduction_bottom_at": "zone-boundary point k = (0.5, −0.5, 0)", "least_direct_gap_eV": 2.38, "least_direct_gap_at": "near k = (0, 0.06, −0.35)", "band_gap_with_spin_orbit_eV": 2.12}, "structure": {"cell": {"a": 7.032, "b": 9.065, "c": 11.281, "alpha": 100.23, "beta": 99.96, "gamma": 106.58}, "sites": [["P", "2i", 0.0099, 0.3248, 0.4031], ["P", "2i", 0.0487, 0.5043, 0.8508], ["P", "2i", 0.0343, 0.9303, 0.656], ["P", "2i", 0.0893, 0.7235, 0.2877], ["P", "2i", 0.1145, 0.9567, 0.8579], ["P", "2i", 0.2277, 0.6344, 0.7396], ["P", "2i", 0.2261, 0.4153, 0.1516], ["P", "2i", 0.2559, 0.7996, 0.1489], ["P", "2i", 0.2995, 0.4279, 0.3548], ["P", "2i", 0.325, 0.0085, 0.5987], ["P", "2i", 0.3287, 0.6769, 0.4296], ["P", "2i", 0.3773, 0.868, 0.8706], ["P", "2i", 0.396, 0.2666, 0.644], ["P", "2i", 0.4598, 0.65, 0.1531], ["P", "2i", 0.4456, 0.0375, 0.2592], ["H", "2i", 0.2275, 0.1222, 0.8924]], "relaxed_in": "r²SCAN+rVV10", "starting_structure": "a guess, made by putting other elements into another crystal's structure, and relaxing or resizing it with learned potentials"}, "ground_state": {"method": "r²SCAN+rVV10", "program": "dft", "energy_above_hull_meV_per_atom": 0, "band_gap_eV": 1.59, "magnetic_order": "none"}, "notes_on_the_results": {"notes": ["Spin–orbit coupling doesn't change the gap in r²SCAN on this structure, and so is taken not to change HSE06's."]}, "run_times": {"this_property": ["HSE06 single point with band energies (32 atoms, 18 k-points, bands at 8 k-points): 66 s on 32 vCPUs (Intel Xeon).", "r²SCAN single point, 2 runs (32 atoms): 11 s (18 k-points) and 20 s (72 k-points) on 16 vCPUs (Intel Xeon).", "r²SCAN single point with band energies, 4 runs (32 atoms, 18 k-points): from 12 s (bands at 10 k-points) to 33 s (bands at 77 k-points) on 16 vCPUs (Intel Xeon), summing to 81 s.", "r²SCAN+SOC single point with band energies (32 atoms, 18 k-points, with a search for the band edges over many further k-points): 46 s on 16 vCPUs (Intel Xeon).", "Together these used 77 vCPU-minutes.", "Of these, the runs added for a study of the band edges with spin–orbit coupling (methods run: r²SCAN, r²SCAN+SOC) used 42 vCPU-minutes.", "A calculation may also rest on runs that weren't added for it."]}}